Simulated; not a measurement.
{"series": "Wet etching by H₃O⁺ (hydrolysis), with 3 further water molecules: Si–CH₃, with OH or CH₃ on the centre", "what_changes": "the number of CH₃ groups on the centre", "about": "These values are gathered from the members' own records, and the series may have further members that aren't given here. A pair of members is compared in the methods that have both. The methods disagree on it if two put it in opposite orders, each by more than any stated margin, and it's otherwise too close to tell if one is within that margin. Signs are counted likewise. A percentage is null where the mean size is within the margin. Agreement between methods doesn't show that they're right.", "quantities": [{"quantity": "the free-energy barrier at 25 °C, in kJ/mol, as the largest rise from the separate reactants, their complex or an intermediate", "methods_and_checks": ["Each cluster is a free molecule, whose name gives the bond that breaks after a dash, or as atoms 1 and 2 of its SMILES, and one step's rate isn't a film's etch rate. The functionals' values are def2-TZVPD single points by PySCF 2.15.1, in SMD water unless another continuum is named, on B3LYP-D4's structures, which a learned potential proposed, and with B3LYP-D4's vibrations. Any CCSD(T) is Psi4 1.11's DLPNO, with MP2's correction to the basis limit and ωB97M-V's solvation. The separate reactants are the cluster alone, and the etchant with its waters, each at 1 mol/L but for water, which is pure. Every method's barrier is along the path whose top is the lowest found by ωB97M-V, though it may start from a minimum beside that path, and every method's highest free energy is on that same path, which needn't be the lowest by the other methods. These calculations missed their check against measurements. ωB97M-V's barriers are 13 kJ/mol (17%) off on average for molecules in water, and order 49 of 53 clearly different pairs rightly, but its differences are about as far off as the measured ones are large. Against films' etch rates it's 27 kJ/mol (30%) off for Si, Ge and their compounds, and 44 (54%) too low for metals' oxides. It orders only 24 of 35 clear pairs of films rightly, and wrongly makes nitride faster than silica in dilute HF, and Ge slower than Si in H₂O₂.", "H₃O⁺ has to stay beside the bond, and one of its own few waters attacks, so its barrier is probably higher than in a bath. ", "Water's own path also runs in such a bath, so a barrier above water's doesn't mean that this etchant slows the step."], "members": [{"member": "Si(OH)₃–CH₃", "note": "Dissociative.", "PBE0-D3(BJ)": 168.1, "r²SCAN-D4": 159.2, "LC-ωPBE-D3(BJ)": 179.9, "CCSD(T)": 185.5, "ωB97M-V in C-PCM": 173.4}, {"member": "Si(CH₃)(OH)₂–CH₃", "note": "Dissociative.", "PBE0-D3(BJ)": 153.0, "r²SCAN-D4": 144.8, "LC-ωPBE-D3(BJ)": 165.0, "CCSD(T)": 171.1, "ωB97M-V in C-PCM": 158.2}, {"member": "Si(CH₃)₂(OH)–CH₃", "note": "Dissociative.", "ωB97M-V": 159.4, "PBE0-D3(BJ)": 151.2, "r²SCAN-D4": 144.7, "LC-ωPBE-D3(BJ)": 160.1, "CCSD(T)": 169.7, "ωB97M-V in C-PCM": 159.0}, {"member": "Si(CH₃)₃–CH₃", "note": "Dissociative.", "ωB97M-V": 155.8, "PBE0-D3(BJ)": 149.9, "r²SCAN-D4": 144.3, "LC-ωPBE-D3(BJ)": 156.3, "CCSD(T)": 166.1, "ωB97M-V in C-PCM": 158.6}]}, {"quantity": "the path's highest free energy above the separate reactants at 25 °C, in kJ/mol", "methods_and_checks": ["Each cluster is a free molecule, whose name gives the bond that breaks after a dash, or as atoms 1 and 2 of its SMILES, and one step's rate isn't a film's etch rate. The functionals' values are def2-TZVPD single points by PySCF 2.15.1, in SMD water unless another continuum is named, on B3LYP-D4's structures, which a learned potential proposed, and with B3LYP-D4's vibrations. Any CCSD(T) is Psi4 1.11's DLPNO, with MP2's correction to the basis limit and ωB97M-V's solvation. The separate reactants are the cluster alone, and the etchant with its waters, each at 1 mol/L but for water, which is pure. Every method's barrier is along the path whose top is the lowest found by ωB97M-V, though it may start from a minimum beside that path, and every method's highest free energy is on that same path, which needn't be the lowest by the other methods. These calculations missed their check against measurements. ωB97M-V's barriers are 13 kJ/mol (17%) off on average for molecules in water, and order 49 of 53 clearly different pairs rightly, but its differences are about as far off as the measured ones are large. Against films' etch rates it's 27 kJ/mol (30%) off for Si, Ge and their compounds, and 44 (54%) too low for metals' oxides. It orders only 24 of 35 clear pairs of films rightly, and wrongly makes nitride faster than silica in dilute HF, and Ge slower than Si in H₂O₂.", "H₃O⁺ has to stay beside the bond, and one of its own few waters attacks, so its barrier is probably higher than in a bath. ", "Water's own path also runs in such a bath, so a barrier above water's doesn't mean that this etchant slows the step."], "members": [{"member": "Si(OH)₃–CH₃", "PBE0-D3(BJ)": 168.1, "r²SCAN-D4": 159.2, "LC-ωPBE-D3(BJ)": 179.9, "CCSD(T)": 185.5, "ωB97M-V in C-PCM": 173.4}, {"member": "Si(CH₃)(OH)₂–CH₃", "PBE0-D3(BJ)": 153.0, "r²SCAN-D4": 144.8, "LC-ωPBE-D3(BJ)": 165.0, "CCSD(T)": 171.1, "ωB97M-V in C-PCM": 158.2}, {"member": "Si(CH₃)₂(OH)–CH₃", "ωB97M-V": 159.4, "PBE0-D3(BJ)": 151.2, "r²SCAN-D4": 144.7, "LC-ωPBE-D3(BJ)": 160.1, "CCSD(T)": 169.7, "ωB97M-V in C-PCM": 159.0}, {"member": "Si(CH₃)₃–CH₃", "ωB97M-V": 155.8, "PBE0-D3(BJ)": 149.9, "r²SCAN-D4": 144.3, "LC-ωPBE-D3(BJ)": 156.3, "CCSD(T)": 166.1, "ωB97M-V in C-PCM": 158.6}]}]}